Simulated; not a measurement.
{"solid": "VN", "about": "A crystal that was calculated as a possible film or rival in conductors' atomic layer deposition. It may be unstable, or no solid at these temperatures. It was relaxed from a database's structure, with no shaking. No other forms were searched, so this needn't be the lowest or the usual one.", "method": "Plane-wave PAW DFT, with no Hubbard U or spin–orbit coupling. rev-vdW-DF2 made the structures, and the other functionals are single points on those. Each energy had a search for lower electronic states, and is extrapolated to no smearing. optB88-vdW is close kin to rev-vdW-DF2, so their agreement shows little, and RPBE has no dispersion, which leaves layered and molecular crystals strained or unbound. Every functional's thermal terms come from rev-vdW-DF2's harmonic phonons (by phonopy), at a fixed volume, with no electronic, magnetic or configurational entropy. Melting, sublimation and other changes of phase are ignored.", "lab_check": "This sort of solid hasn't been checked against measurements here.", "formation_in_eV_an_atom": {"from": "solid V and N₂ as an ideal gas at 1 bar", "static_energy": {"rev-vdW-DF2": -1.145, "r²SCAN+rVV10": -1.232, "optB88-vdW": -1.16, "RPBE": -0.785}, "agreement_on_that": "The methods agree on the sign, and range over 0.45 eV an atom, or 41% of their mean.", "enthalpy_at_298_K": {"rev-vdW-DF2": -1.148, "r²SCAN+rVV10": -1.234, "optB88-vdW": -1.163, "RPBE": -0.788}, "free_energy_at_200_°C": {"rev-vdW-DF2": -0.974, "r²SCAN+rVV10": -1.06, "optB88-vdW": -0.988, "RPBE": -0.614}, "free_energy_at_300_°C": {"rev-vdW-DF2": -0.938, "r²SCAN+rVV10": -1.024, "optB88-vdW": -0.953, "RPBE": -0.578}, "free_energy_at_400_°C": {"rev-vdW-DF2": -0.903, "r²SCAN+rVV10": -0.989, "optB88-vdW": -0.917, "RPBE": -0.543}}, "in_rev-vdW-DF2": {"space_group": "Fm-3m (225)", "volume_in_Å³_an_atom": 8.62, "shortest_distances_in_Å": {"N–N": 2.9, "N–V": 2.05, "V–V": 2.9}, "structure": {"cell": {"a_Å": 2.9, "b_Å": 2.9, "c_Å": 2.9, "alpha": 60.0, "beta": 60.0, "gamma": 60.0}, "fractional_positions": "V 0.0000 0.0000 0.0000; N 0.5000 0.5000 0.5000"}, "phonons": {"atoms_in_the_supercell": 54, "highest_in_cm⁻¹_with_no_LO–TO_splitting": 636, "zero_point_energy_in_eV_an_atom": 0.059, "entropy_at_298_K_in_J/K_a_mole_of_formula_units": 55.6}}, "moments_in_μB": {"r²SCAN+rVV10": {"largest_on_an_atom": 0.45, "net_a_formula_unit": 0.48}}, "doubts": ["Only collinear magnetic orders that fit this cell were searched.", "Some of these results are doubtful; see the notes after them."], "notes_on_the_results": {"doubts": ["17.2% of its modes are imaginary, down to 180i cm⁻¹, so either this structure would distort or the supercell or its k-mesh is too small. They count as 50 cm⁻¹, which makes its entropy doubtful."]}, "run_times": ["rev-vdW-DF2 relaxation of a crystal (2 atoms): 5 s on 16 vCPUs (Intel Xeon).", "rev-vdW-DF2 single point, with a search for lower electronic states (2 atoms): 19 s on 16 vCPUs (Intel Xeon).", "r²SCAN+rVV10 single point, with a search for lower electronic states (2 atoms): 18 s on 16 vCPUs (AMD EPYC).", "optB88-vdW single point, with a search for lower electronic states (2 atoms): 13 s on 16 vCPUs (AMD EPYC).", "RPBE single point, with a search for lower electronic states (2 atoms): 9 s on 16 vCPUs (AMD EPYC).", "rev-vdW-DF2 forces for phonopy's finite displacements, in the DFT code (54 atoms): 104 s on 16 vCPUs (Intel Xeon)."]}